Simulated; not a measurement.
{"series": "Diffusion of Ag along interfaces of Ru (hcp)", "what_changes": "the liner or cap", "about": "These values are gathered from the members' own records, and the series may have further members that aren't given here. A pair of members is compared in the methods that have both. The methods disagree on it if two put it in opposite orders, each by more than any stated margin, and it's otherwise too close to tell if one is within that margin. Signs are counted likewise. A percentage is null where the mean size is within the margin. Agreement between methods doesn't show that they're right.", "quantities": [{"quantity": "activation energy in the easiest direction, in eV", "methods_and_checks": ["r²SCAN forms and saddles in the DFT code, from a learned potential's search, with the other methods as single points on those structures, scaled to their own lattices. They're at 0 K, with one defect in a small periodic cell. Each activation energy counts from the lowest state in its own cell, so an interface that binds the mover can have a higher one than the crystal and still carry more. H, B, C, N and O were made to travel only as interstitials. Guests weren't tried inside the liner or cap. This sort missed its lab check, of activation energies along wires' interfaces. Differences between liners or caps were off by 0.39 eV, or 128% of their measured size. Real liners and caps are often amorphous, and ours are crystals."], "members": [{"member": "coincidence interface of Ru(0001) with N-terminated TiN(111)", "r²SCAN": 3.09, "PBEsol": 3.47, "RPBE": 2.85}, {"member": "coincidence interface of Ru(0001) with O-terminated α-quartz SiO2(0001)", "note": "For Ag as an interstitial, or on a site beside an interstitial Ru atom, at the interface: the host can rebuild around it into a structure that is 0.42 eV lower in r²SCAN, at the relaxations' settings. That was set aside, so its forms here are only metastable, and a route through rebuilt ones might have a lower top. For Ag as an interstitial, or on a site beside an interstitial Ru atom, at the interface: it probably lies lower just beyond the searched zone, so it may not stay at the interface.", "r²SCAN": 3.32, "PBEsol": 3.6, "RPBE": 2.97}, {"member": "coincidence interface of Ru(0001) with Si-terminated 3C-SiC(111)", "r²SCAN": 3.52, "PBEsol": 3.65, "RPBE": 3.32}, {"member": "coincidence interface of Ru(0001) with Ta-terminated WC-type TaN(0001)", "note": "For Ag in place of Ru, with one Ru vacancy, at the interface: the host can rebuild around it into a structure that is 0.64 eV lower in r²SCAN, at the relaxations' settings. That was set aside, so its forms here are only metastable, and a route through rebuilt ones might have a lower top.", "r²SCAN": 3.69, "PBEsol": 3.95, "RPBE": 3.46}, {"member": "coincidence interface of Ru(0001) with Ti-terminated TiN(111)", "r²SCAN": 3.79, "PBEsol": 4.05, "RPBE": 3.51}, {"member": "coincidence interface of Ru(0001) with β-Si3N4(0001)", "r²SCAN": 3.9, "PBEsol": 4.02, "RPBE": 3.66}], "agreement": {"margin": 0.05, "all methods": {"on_each_member's_sign": {"agree": 6, "disagree": 0}, "on_each_pair's_order": {"agree": 12, "disagree": 0, "too_close_to_tell": 3}}, "PBEsol against r²SCAN": {"on_each_member's_sign": {"agree": 6, "disagree": 0}, "on_each_pair's_order": {"agree": 13, "disagree": 0, "too_close_to_tell": 2}, "mean_difference": 0.238, "mean_absolute_difference_as_percent_of_the_mean_size": 6.7, "mean_absolute_difference_in_changes_between_members_as_percent_of_their_mean_size": 31.1}, "RPBE against r²SCAN": {"on_each_member's_sign": {"agree": 6, "disagree": 0}, "on_each_pair's_order": {"agree": 14, "disagree": 0, "too_close_to_tell": 1}, "mean_difference": -0.257, "mean_absolute_difference_as_percent_of_the_mean_size": 7.2, "mean_absolute_difference_in_changes_between_members_as_percent_of_their_mean_size": 16.0}}}, {"quantity": "segregation energy of the lowest state, in eV (negative where it's bound)", "methods_and_checks": ["r²SCAN forms and saddles in the DFT code, from a learned potential's search, with the other methods as single points on those structures, scaled to their own lattices. They're at 0 K, with one defect in a small periodic cell. Each activation energy counts from the lowest state in its own cell, so an interface that binds the mover can have a higher one than the crystal and still carry more. H, B, C, N and O were made to travel only as interstitials. Guests weren't tried inside the liner or cap. This sort missed its lab check, of activation energies along wires' interfaces. Differences between liners or caps were off by 0.39 eV, or 128% of their measured size. Real liners and caps are often amorphous, and ours are crystals."], "members": [{"member": "coincidence interface of Ru(0001) with N-terminated TiN(111)"}, {"member": "coincidence interface of Ru(0001) with O-terminated α-quartz SiO2(0001)", "note": "For Ag as an interstitial, or on a site beside an interstitial Ru atom, at the interface: the host can rebuild around it into a structure that is 0.42 eV lower in r²SCAN, at the relaxations' settings. That was set aside, so its forms here are only metastable, and a route through rebuilt ones might have a lower top. For Ag as an interstitial, or on a site beside an interstitial Ru atom, at the interface: it probably lies lower just beyond the searched zone, so it may not stay at the interface.", "r²SCAN": -1.61, "PBEsol": -1.51, "RPBE": -1.49}, {"member": "coincidence interface of Ru(0001) with Si-terminated 3C-SiC(111)", "r²SCAN": -1.06, "PBEsol": -1.08, "RPBE": -1.0}, {"member": "coincidence interface of Ru(0001) with Ta-terminated WC-type TaN(0001)", "note": "For Ag in place of Ru, with one Ru vacancy, at the interface: the host can rebuild around it into a structure that is 0.64 eV lower in r²SCAN, at the relaxations' settings. That was set aside, so its forms here are only metastable, and a route through rebuilt ones might have a lower top."}, {"member": "coincidence interface of Ru(0001) with Ti-terminated TiN(111)"}, {"member": "coincidence interface of Ru(0001) with β-Si3N4(0001)", "r²SCAN": -1.55, "PBEsol": -1.48, "RPBE": -1.47}]}, {"quantity": "activation energy in the easiest direction less the perfect crystal's, in eV", "methods_and_checks": ["r²SCAN forms and saddles in the DFT code, from a learned potential's search, with the other methods as single points on those structures, scaled to their own lattices. They're at 0 K, with one defect in a small periodic cell. Each activation energy counts from the lowest state in its own cell, so an interface that binds the mover can have a higher one than the crystal and still carry more. H, B, C, N and O were made to travel only as interstitials. Guests weren't tried inside the liner or cap. This sort missed its lab check, of activation energies along wires' interfaces. Differences between liners or caps were off by 0.39 eV, or 128% of their measured size. Real liners and caps are often amorphous, and ours are crystals."], "members": [{"member": "coincidence interface of Ru(0001) with N-terminated TiN(111)", "r²SCAN": -1.7, "PBEsol": -1.64, "RPBE": -1.59}, {"member": "coincidence interface of Ru(0001) with O-terminated α-quartz SiO2(0001)", "note": "For Ag as an interstitial, or on a site beside an interstitial Ru atom, at the interface: the host can rebuild around it into a structure that is 0.42 eV lower in r²SCAN, at the relaxations' settings. That was set aside, so its forms here are only metastable, and a route through rebuilt ones might have a lower top. For Ag as an interstitial, or on a site beside an interstitial Ru atom, at the interface: it probably lies lower just beyond the searched zone, so it may not stay at the interface.", "r²SCAN": -1.47, "PBEsol": -1.51, "RPBE": -1.48}, {"member": "coincidence interface of Ru(0001) with Si-terminated 3C-SiC(111)", "r²SCAN": -1.27, "PBEsol": -1.46, "RPBE": -1.13}, {"member": "coincidence interface of Ru(0001) with Ta-terminated WC-type TaN(0001)", "note": "For Ag in place of Ru, with one Ru vacancy, at the interface: the host can rebuild around it into a structure that is 0.64 eV lower in r²SCAN, at the relaxations' settings. That was set aside, so its forms here are only metastable, and a route through rebuilt ones might have a lower top.", "r²SCAN": -1.1, "PBEsol": -1.16, "RPBE": -0.99}, {"member": "coincidence interface of Ru(0001) with Ti-terminated TiN(111)", "r²SCAN": -1.0, "PBEsol": -1.05, "RPBE": -0.94}, {"member": "coincidence interface of Ru(0001) with β-Si3N4(0001)", "PBEsol": -1.08}]}, {"quantity": "activation energy of that mover's dilute flux in the easiest direction less the perfect crystal's, in eV (with the segregation energy counted)", "methods_and_checks": ["r²SCAN forms and saddles in the DFT code, from a learned potential's search, with the other methods as single points on those structures, scaled to their own lattices. They're at 0 K, with one defect in a small periodic cell. Each activation energy counts from the lowest state in its own cell, so an interface that binds the mover can have a higher one than the crystal and still carry more. H, B, C, N and O were made to travel only as interstitials. Guests weren't tried inside the liner or cap. This sort missed its lab check, of activation energies along wires' interfaces. Differences between liners or caps were off by 0.39 eV, or 128% of their measured size. Real liners and caps are often amorphous, and ours are crystals."], "members": [{"member": "coincidence interface of Ru(0001) with N-terminated TiN(111)", "r²SCAN": -2.59, "PBEsol": -2.39, "RPBE": -2.41}, {"member": "coincidence interface of Ru(0001) with O-terminated α-quartz SiO2(0001)", "note": "For Ag as an interstitial, or on a site beside an interstitial Ru atom, at the interface: the host can rebuild around it into a structure that is 0.42 eV lower in r²SCAN, at the relaxations' settings. That was set aside, so its forms here are only metastable, and a route through rebuilt ones might have a lower top. For Ag as an interstitial, or on a site beside an interstitial Ru atom, at the interface: it probably lies lower just beyond the searched zone, so it may not stay at the interface.", "r²SCAN": -3.08, "PBEsol": -3.02, "RPBE": -2.97}, {"member": "coincidence interface of Ru(0001) with Si-terminated 3C-SiC(111)", "r²SCAN": -2.33, "PBEsol": -2.54, "RPBE": -2.13}, {"member": "coincidence interface of Ru(0001) with Ta-terminated WC-type TaN(0001)", "note": "For Ag in place of Ru, with one Ru vacancy, at the interface: the host can rebuild around it into a structure that is 0.64 eV lower in r²SCAN, at the relaxations' settings. That was set aside, so its forms here are only metastable, and a route through rebuilt ones might have a lower top.", "r²SCAN": -1.77, "PBEsol": -1.85, "RPBE": -1.62}, {"member": "coincidence interface of Ru(0001) with Ti-terminated TiN(111)", "r²SCAN": -1.75, "PBEsol": -1.85, "RPBE": -1.66}, {"member": "coincidence interface of Ru(0001) with β-Si3N4(0001)", "r²SCAN": -2.44, "PBEsol": -2.56, "RPBE": -2.26}], "agreement": {"margin": 0.05, "all methods": {"on_each_member's_sign": {"agree": 6, "disagree": 0}, "on_each_pair's_order": {"agree": 11, "disagree": 2, "too_close_to_tell": 2}}, "PBEsol against r²SCAN": {"on_each_member's_sign": {"agree": 6, "disagree": 0}, "on_each_pair's_order": {"agree": 11, "disagree": 2, "too_close_to_tell": 2}, "mean_difference": -0.0417, "mean_absolute_difference_as_percent_of_the_mean_size": 5.5, "mean_absolute_difference_in_changes_between_members_as_percent_of_their_mean_size": 28.3}, "RPBE against r²SCAN": {"on_each_member's_sign": {"agree": 6, "disagree": 0}, "on_each_pair's_order": {"agree": 14, "disagree": 0, "too_close_to_tell": 1}, "mean_difference": 0.152, "mean_absolute_difference_as_percent_of_the_mean_size": 6.5, "mean_absolute_difference_in_changes_between_members_as_percent_of_their_mean_size": 8.6}}}]}